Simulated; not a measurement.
{"solid": "CuI", "about": "A crystal that was tested as a rival to conductors in their atomic layer deposition. It may be unstable, or no solid at these temperatures. It was relaxed from 3 structures of databases, of which the lowest goes on, with no shaking. At least one start is another compound's, with an element replaced. No other forms were searched, so this needn't be the lowest or the usual one.", "method": "Plane-wave PAW DFT, with no Hubbard U or spin–orbit coupling. rev-vdW-DF2 made the structures, and the other functionals are single points on those. Each energy had a search for lower electronic states, and is extrapolated to no smearing. optB88-vdW is close kin to rev-vdW-DF2, so their agreement shows little, and RPBE has no dispersion, which leaves layered and molecular crystals strained or unbound. Every functional's thermal terms come from rev-vdW-DF2's harmonic phonons (by phonopy), at a fixed volume, with no electronic, magnetic or configurational entropy. Melting, sublimation and other changes of phase are ignored.", "lab_check": "This sort of solid hasn't been checked against measurements here.", "formation_in_eV_an_atom": {"from": "solid Cu and I₂ as an ideal gas at 1 bar", "static_energy": {"rev-vdW-DF2": -0.327, "r²SCAN+rVV10": -0.384, "optB88-vdW": -0.374, "RPBE": -0.151}, "agreement_on_that": "The methods agree on the sign, and range over 0.23 eV an atom, or 75% of their mean.", "enthalpy_at_298_K": {"rev-vdW-DF2": -0.319, "r²SCAN+rVV10": -0.376, "optB88-vdW": -0.366, "RPBE": -0.143}, "free_energy_at_200_°C": {"rev-vdW-DF2": -0.166, "r²SCAN+rVV10": -0.223, "optB88-vdW": -0.213, "RPBE": 0.01}, "free_energy_at_300_°C": {"rev-vdW-DF2": -0.135, "r²SCAN+rVV10": -0.192, "optB88-vdW": -0.182, "RPBE": 0.041}, "free_energy_at_400_°C": {"rev-vdW-DF2": -0.105, "r²SCAN+rVV10": -0.162, "optB88-vdW": -0.152, "RPBE": 0.071}}, "in_rev-vdW-DF2": {"space_group": "P6_3mc (186)", "volume_in_Å³_an_atom": 26.77, "shortest_distances_in_Å": {"Cu–Cu": 2.743, "Cu–I": 2.599}, "structure": {"cell": {"a_Å": 4.131, "b_Å": 4.131, "c_Å": 14.486, "alpha": 90.0, "beta": 90.0, "gamma": 120.0}, "fractional_positions": "Cu 0.0000 0.0000 0.3283; Cu 0.6667 0.3333 0.4218; Cu 0.3333 0.6667 0.9218; Cu 0.0000 0.0000 0.8283; I 0.0000 0.0000 0.0077; I 0.6667 0.3333 0.2421; I 0.3333 0.6667 0.7421; I 0.0000 0.0000 0.5077"}, "other_forms": [{"space_group": "P3m1 (156)", "higher_by_eV_an_atom": 0.0}, {"space_group": "F-43m (216)", "higher_by_eV_an_atom": 0.003}], "phonons": {"atoms_in_the_supercell": 32, "highest_in_cm⁻¹_with_no_LO–TO_splitting": 166, "zero_point_energy_in_eV_an_atom": 0.016, "entropy_at_298_K_in_J/K_a_mole_of_formula_units": 100.0}}, "Kohn–Sham_gap_in_eV_on_the_k-mesh,_which_can_miss_the_band_edges_or_a_crossing": {"rev-vdW-DF2": 1.54, "r²SCAN+rVV10": 2.03, "optB88-vdW": 1.59, "RPBE": 1.75}, "run_times": ["rev-vdW-DF2 relaxation of a crystal, 3 runs (2 to 12 atoms): 4 to 13 s each on 16 vCPUs (AMD EPYC).", "rev-vdW-DF2 single point, with a search for lower electronic states, 3 runs (2 to 12 atoms): 4 to 19 s each on 16 vCPUs (AMD EPYC).", "r²SCAN+rVV10 single point, with a search for lower electronic states (8 atoms): 19 s on 16 vCPUs (AMD EPYC).", "optB88-vdW single point, with a search for lower electronic states (8 atoms): 7 s on 16 vCPUs (AMD EPYC).", "RPBE single point, with a search for lower electronic states (8 atoms): 7 s on 16 vCPUs (AMD EPYC).", "rev-vdW-DF2 forces for phonopy's finite displacements, in the DFT code (32 atoms): 43 s on 16 vCPUs (AMD EPYC)."]}